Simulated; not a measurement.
{"material": "Ia-3 La₂O₃(110) on P-43m Cu₃NbSe₄(110)", "family": "junctions of semiconductors and insulators", "design": {"substrate": "Cu3NbSe4", "film": "La2O3 Ia-3", "fit": 1}, "method": "One abrupt interface between two stoichiometric slabs in vacuum, at 0 K, with the film strained to the substrate. Indices are on the axes of each space group's standard setting. Each crystal was relaxed beforehand in r²SCAN+rVV10 in VASP. The learned potential PET-MAD ranked its faces and endings, and with D3 chose the arrangement, and but for magnetic metals and some other magnets set the film's thinning and inner displacements and each slab's far face, which DFT holds as they are. r²SCAN+rVV10 in our DFT code (PAW, 480 eV, dipole correction) relaxed up to 6 Å on each side of the interface, and the same atoms of each slab alone, for up to three pairs of endings. The values are those of the pair with the highest work of separation less the cost of its two cuts, which is the potential's less what the bare slabs gain in DFT. Band edges are those of the unstrained bulk crystals in HSE06, plus any spin–orbit shift from r²SCAN in VASP, lined up by the atoms' potentials in each slab's middle, and followed to the interface along any field there.", "check_against_measurements": {"summary": "The valence offsets were compared with published measurements on 103 pairs, whatever face was measured, and the conduction offsets on 40, many of them derived from measured gaps. They were 0.91 and 0.93 eV off (root mean square). Half of the valence offsets were within 0.38 eV, but 19 missed by over 1 eV, and the worst by 3.9 eV. Sorted afterwards, those with a face that is said to be made neutral by a partly filled plane, or with a warning of a field, did no better than predicting no change, and those with a gap of over 6 eV were about 1.2 eV off. The work and the dipole are unchecked. About a fifth of the library was added after this comparison: most of its magnets, ordered alloys and semimetals, every crystal of over 24 atoms, and those with Pr, Nd or a noble gas.", "properties": {"valence offset": {"bar": "missed, with a mean error in a change of 0.92 eV, against a bar of 0.35 and 1.76 for predicting no change", "least_change_taken_as_resolved": "0.95 eV"}, "conduction offset": {"bar": "missed, with a mean error in a change of 0.70 eV, against a bar of 0.35 and 1.42 for predicting no change", "least_change_taken_as_resolved": "0.95 eV"}}}, "warnings": ["Only those faces of La₂O₃ that have small cells were tried, so it may have one of lower energy.", "Nothing tests how far the two crystals would react in time, or whether this interface could be grown. Other faces, endings or oxygen contents can give very different values."], "caution": "Some of these results are doubtful; see the notes after them.", "substrate": {"formula": "Cu3NbSe4", "space_group": "P-43m", "lattice_lengths_A": [5.622, 5.622, 5.622], "face": "(110)", "cells_in_the_ending": 1, "outer_planes_before_relaxing": "CuSe, CuNbSe₂ at 2.0 Å (the cut goes through a plane of Cu₂Se₂, and leaves it partly filled, with CuSe)", "on_the_relaxed_bare_face": "each element's outermost atom lies at a depth of 0.0 Å for Se, 0.4 Å for Cu and 2.0 Å for Nb", "hse06_gap_eV": 2.15, "r2scan_rvv10_gap_without_spin_orbit_coupling_eV": 1.51, "spin_orbit_coupling_included": true, "bare_ionisation_energy_eV": 5.36, "bare_electron_affinity_eV": 3.22}, "film": {"formula": "La2O3", "space_group": "Ia-3", "lattice_lengths_A": [11.335, 11.335, 11.335], "face": "(110)", "cells_in_the_ending": 1, "outer_planes_before_relaxing": "La₃O₄, LaO₂ at 0.4 Å, LaO₃ at 2.0 Å, La₃O₃ at 2.4 Å", "on_the_relaxed_bare_face": "each element's outermost atom lies at a depth of 0.0 Å for La and 0.0 Å for O", "note": "The lattice lengths are the unstrained crystal's, and the bare levels the strained film's.", "hse06_gap_eV": 4.91, "r2scan_rvv10_gap_without_spin_orbit_coupling_eV": 3.78, "spin_orbit_coupling_included": true, "bare_ionisation_energy_eV": 5.03, "bare_electron_affinity_eV": 0.12}, "fit": "1 cell of La₂O₃(110) on 2 of Cu₃NbSe₄(110), with [1-11] along [1-11], in 89.4 Å² and 196 atoms; the film is strained by −0.8% and −0.8% in the plane and +0.9% along its normal", "values": {"valence_offset_eV": -1.18, "conduction_offset_eV": 1.58, "work_of_separation_J_per_m2": 0.95, "shortest_distance_across_A": 1.86, "interface_dipole_eV": -1.51, "alignment": "straddling (type I), with the lower conduction edge in Cu₃NbSe₄ and the higher valence edge in Cu₃NbSe₄"}, "standard_errors": {"valence_offset_eV": 0.03, "conduction_offset_eV": 0.03, "interface_dipole_eV": 0.1}, "definitions": {"valence_offset_eV": "The film's valence edge less the substrate's.", "conduction_offset_eV": "The film's conduction edge less the substrate's.", "work_of_separation_J_per_m2": "The energy to part the interface into two relaxed slabs, with the film still strained.", "shortest_distance_across_A": "The shortest distance between an atom of the substrate and one of the film.", "interface_dipole_eV": "How far joining raises the film's levels against the substrate's, from where a common vacuum level puts them.", "standard_errors": "Rough allowances for tied endings, a field in a slab, charge in r²SCAN's bands or a semimetal's gap on the k-mesh. They aren't statistical, and leave out the method's own error."}, "search": ["the learned potential PET-MAD, with D3's dispersion, relaxed 64 placings of 2 pairs of endings, and has a work of separation of 1.03 J/m² for this one", "Cu₃NbSe₄ ends, before relaxing and in one cell of its face, in CuSe, CuNbSe₂ at 2.0 Å (the cut goes through a plane of Cu₂Se₂, and leaves it partly filled, with CuSe)", "La₂O₃ ends, before relaxing and in one cell of its face, in La₃O₄, LaO₂ at 0.4 Å, LaO₃ at 2.0 Å, La₃O₃ at 2.4 Å"], "other_endings": ["in the same DFT with La₂O₃ ending in LaO₃, La₃O₃ at 0.4 Å, La₃O₄ at 2.2 Å, LaO₂ at 2.5 Å, which ranks 0.00 J/m² behind: valence offset −1.11 eV, conduction offset +1.65 eV, dipole −1.32 eV and work of separation 0.95 J/m², with a bare ionisation energy of 5.15 eV for La₂O₃ and O–Cu nearest across (its joined cell's furthest atom, of O, moved 0.41 Å)", "another pair of endings ties with the first, in this ranking or in the potential's alone, so its values could have come first"], "bonding": "shortest distance across 1.86 Å (O–Cu, the film's atom first); contacts within 1.17 times their covalent radii and 0.7 Å of both atoms' shortest: O–Cu 2.2 per nm² at 1.86–1.90 Å, La–Se 2.2 per nm² at 3.07–3.25 Å", "structure": {"cell_A": [[5.622, 7.951, 0.0], [-5.622, 7.951, 0.0], [0.0, 0.0, 57.6]], "symbols": "Se Cu Cu Nb Se Se Se Cu Cu Se Cu Nb Se Se Se Cu Cu Se Cu Nb Se Se Se Cu Cu Se Cu Nb Se Se Se Cu Cu Se Cu Nb Se Se Se Cu Cu Se Cu Nb Se Se Cu Se Se Cu Cu Nb Se Se Se Cu Cu Se Cu Nb Se Se Se Cu Cu Se Cu Nb Se Se Se Cu Cu Se Cu Nb Se Se Se Cu Cu Se Cu Nb Se Se Se Cu Cu Se Cu Nb Se Se Cu Se O La O O La La O O La O La O O O La La O O O La O La O O La La O O La O La O O O La La O O O La O La O O La La O O La O La O O O La La O O O La O La O O La La O O La O La O O O La La O O O La O La O O La La O O La O La O O O La La O O O La", "substrate_atoms": 96, "positions_from_the_learned_potential_A": [[4.3, 8.19, 6.89], [-2.57, 10.07, 7.38], [0.01, 7.99, 8.9], [2.81, 7.94, 8.86], [1.38, 2.06, 9.0], [1.4, 6.0, 8.86], [-1.4, 11.93, 10.87], [2.76, 5.95, 10.85], [-2.77, 9.91, 10.92], [4.21, 7.91, 10.87], [0.0, 3.98, 12.87], [2.81, 3.98, 12.87], [1.4, 5.98, 12.87], [1.4, 1.98, 12.87], [-1.4, 7.95, 14.84], [-2.81, 9.94, 14.86], [2.81, 5.96, 14.86], [-1.4, 11.93, 14.87], [0.0, 0.0, 16.84], [-2.81, 7.95, 16.84], [1.4, 2.0, 16.84], [1.4, 5.95, 16.84], [-1.4, 11.93, 18.82], [2.81, 5.96, 18.83], [-2.81, 9.94, 18.83], [-1.4, 7.95, 18.84], [-0.0, 3.98, 20.82], [2.81, 3.98, 20.82], [1.4, 5.98, 20.82], [-4.23, 9.93, 20.82], [-1.4, 7.95, 22.79], [-2.81, 9.94, 22.81], [2.81, 5.96, 22.81], [-1.4, 11.93, 22.82], [0.0, 0.0, 24.79], [-2.81, 7.95, 24.79], [1.4, 2.0, 24.79], [1.4, 5.95, 24.79], [-1.38, 11.91, 26.72], [2.86, 5.96, 26.73], [-2.81, 9.92, 26.76], [-1.39, 7.94, 26.8], [0.03, 3.98, 28.67], [2.8, 3.96, 28.68], [1.4, 6.01, 28.7], [1.39, 1.98, 28.73], [2.84, 5.93, 30.54], [-1.45, 11.91, 30.65], [-1.33, 8.19, 6.89], [3.05, 10.07, 7.38], [0.01, 0.03, 8.9], [-2.81, 7.94, 8.86], [1.38, 10.01, 9.0], [-4.23, 6.0, 8.86], [-1.4, 3.98, 10.87], [-2.86, 5.95, 10.85], [2.85, 9.91, 10.92], [-1.41, 7.91, 10.87], [-0.0, 11.93, 12.87], [-2.81, 3.98, 12.87], [-4.23, 5.98, 12.87], [1.4, 9.93, 12.87], [4.23, 7.95, 14.84], [2.81, 9.94, 14.86], [-2.81, 5.96, 14.86], [-1.4, 3.98, 14.87], [0.0, 7.95, 16.84], [2.81, 7.95, 16.84], [1.4, 9.95, 16.84], [1.4, 13.9, 16.84], [-1.4, 3.98, 18.82], [-2.81, 5.96, 18.83], [2.81, 9.94, 18.83], [4.23, 7.95, 18.84], [0.0, 11.93, 20.82], [2.81, 11.93, 20.82], [-4.23, 5.98, 20.82], [1.4, 9.93, 20.82], [4.23, 7.95, 22.79], [2.81, 9.94, 22.81], [-2.81, 5.96, 22.81], [-1.4, 3.98, 22.82], [0.0, 7.95, 24.79], [2.81, 7.95, 24.79], [1.4, 9.95, 24.79], [1.4, 13.9, 24.79], [-1.44, 3.96, 26.74], [-2.81, 5.96, 26.78], [2.76, 9.91, 26.82], [4.23, 7.96, 26.8], [0.03, 11.94, 28.72], [-2.77, 3.96, 28.78], [-4.16, 6.01, 28.85], [1.42, 9.95, 28.88], [-2.78, 5.79, 30.79], [-1.29, 3.91, 30.71], [2.44, 4.58, 50.71], [3.71, 10.16, 50.67], [2.23, 8.37, 50.65], [-2.63, 8.59, 50.52], [3.76, 6.46, 50.43], [-1.85, 6.49, 50.45], [-0.94, 4.34, 50.45], [-0.28, 12.69, 50.18], [-1.8, 10.75, 50.26], [5.13, 8.55, 50.1], [0.94, 4.64, 48.92], [-3.32, 6.28, 48.75], [2.68, 10.51, 48.67], [-0.41, 6.75, 48.72], [1.28, 8.46, 48.53], [-4.3, 8.5, 48.63], [-0.36, 10.19, 48.43], [2.65, 6.38, 48.4], [-3.33, 10.68, 48.44], [0.98, 12.25, 48.31], [-0.33, 0.58, 46.83], [-1.78, 6.27, 46.73], [-0.2, 4.34, 46.76], [-0.65, 12.59, 46.59], [-1.81, 10.47, 46.52], [3.84, 10.45, 46.52], [-2.94, 8.33, 46.47], [2.25, 8.63, 46.31], [3.82, 6.7, 46.3], [2.4, 12.41, 46.22], [-4.6, 8.69, 44.76], [-0.23, 10.25, 44.68], [-0.66, 6.58, 44.66], [-3.23, 10.76, 44.6], [0.7, 4.49, 44.52], [0.72, 12.44, 44.53], [2.39, 6.18, 44.45], [-0.66, 2.42, 44.38], [-0.23, 14.64, 44.37], [1.03, 8.25, 44.29], [2.39, 12.51, 42.8], [-1.8, 10.24, 42.74], [-3.38, 8.32, 42.71], [2.69, 8.61, 42.59], [-1.79, 6.48, 42.5], [3.83, 6.48, 42.5], [-0.63, 12.3, 42.42], [-0.2, 4.65, 42.29], [-1.78, 2.73, 42.27], [-0.35, 8.41, 42.2], [1.02, 12.66, 40.72], [2.27, 6.28, 40.64], [-2.92, 10.56, 40.62], [-0.34, 14.73, 40.56], [-4.28, 8.48, 40.48], [1.33, 8.48, 40.48], [-0.35, 2.22, 40.4], [-2.92, 6.38, 40.34], [2.27, 10.66, 40.33], [1.03, 4.28, 40.25], [-0.35, 8.53, 38.76], [3.85, 6.27, 38.7], [-0.2, 12.29, 38.67], [-0.63, 4.64, 38.54], [3.83, 10.46, 38.46], [-1.79, 10.46, 38.46], [2.68, 8.33, 38.38], [-3.38, 8.63, 38.25], [-1.81, 6.7, 38.23], [2.39, 4.44, 38.16], [1.0, 8.68, 36.64], [-0.18, 2.29, 36.65], [-0.64, 14.56, 36.62], [2.39, 10.76, 36.56], [0.71, 12.44, 36.46], [0.71, 4.53, 36.45], [-3.25, 6.18, 36.4], [-0.71, 10.37, 36.33], [-0.26, 6.7, 36.32], [-4.58, 8.24, 36.21], [2.36, 4.68, 34.73], [3.86, 10.25, 34.69], [2.3, 8.31, 34.69], [-3.01, 8.54, 34.45], [3.85, 6.52, 34.44], [-1.78, 6.48, 34.36], [-0.62, 4.36, 34.4], [-0.18, 12.63, 34.27], [-1.87, 10.64, 34.21], [-0.3, 0.45, 34.04], [1.03, 4.78, 32.73], [-3.42, 6.32, 32.51], [2.53, 10.61, 32.89], [-0.1, 6.85, 32.89], [1.38, 8.51, 32.43], [-4.35, 8.53, 32.4], [-0.24, 10.1, 32.79], [2.8, 6.55, 32.31], [-3.75, 10.59, 32.63], [1.01, 12.09, 32.4]], "relaxed_positions_A": [[4.3, 8.19, 6.89], [-2.57, 10.07, 7.38], [0.01, 7.99, 8.9], [2.81, 7.94, 8.86], [1.38, 2.06, 9.0], [1.4, 6.0, 8.86], [-1.4, 11.93, 10.87], [2.76, 5.95, 10.85], [-2.77, 9.91, 10.92], [4.21, 7.91, 10.87], [0.0, 3.98, 12.87], [2.81, 3.98, 12.87], [1.4, 5.98, 12.87], [1.4, 1.98, 12.87], [-1.4, 7.95, 14.84], [-2.81, 9.94, 14.86], [2.81, 5.96, 14.86], [-1.4, 11.93, 14.87], [0.0, 0.0, 16.84], [-2.81, 7.95, 16.84], [1.4, 2.0, 16.84], [1.4, 5.95, 16.84], [-1.4, 11.93, 18.82], [2.81, 5.96, 18.83], [-2.81, 9.94, 18.83], [-1.4, 7.95, 18.84], [0.0, 3.98, 20.82], [2.81, 3.98, 20.82], [1.4, 5.98, 20.82], [-4.23, 9.93, 20.82], [-1.4, 7.95, 22.79], [-2.81, 9.94, 22.81], [2.81, 5.96, 22.81], [-1.4, 11.93, 22.82], [0.0, 0.0, 24.79], [-2.81, 7.95, 24.79], [1.4, 2.0, 24.79], [1.4, 5.95, 24.79], [-1.37, 11.92, 26.69], [2.86, 5.96, 26.74], [-2.81, 9.92, 26.76], [-1.39, 7.95, 26.79], [0.04, 4.0, 28.66], [2.81, 3.97, 28.67], [1.43, 6.03, 28.73], [1.4, 1.99, 28.73], [2.87, 5.93, 30.57], [-1.44, 11.91, 30.61], [-1.33, 8.19, 6.89], [3.05, 10.07, 7.38], [0.01, 0.03, 8.9], [-2.81, 7.94, 8.86], [1.38, 10.01, 9.0], [-4.23, 6.0, 8.86], [-1.4, 3.98, 10.87], [-2.86, 5.95, 10.85], [2.85, 9.91, 10.92], [-1.41, 7.91, 10.87], [0.0, 11.93, 12.87], [-2.81, 3.98, 12.87], [-4.23, 5.98, 12.87], [1.4, 9.93, 12.87], [4.23, 7.95, 14.84], [2.81, 9.94, 14.86], [-2.81, 5.96, 14.86], [-1.4, 3.98, 14.87], [0.0, 7.95, 16.84], [2.81, 7.95, 16.84], [1.4, 9.95, 16.84], [1.4, 13.9, 16.84], [-1.4, 3.98, 18.82], [-2.81, 5.96, 18.83], [2.81, 9.94, 18.83], [4.23, 7.95, 18.84], [0.0, 11.93, 20.82], [2.81, 11.93, 20.82], [-4.23, 5.98, 20.82], [1.4, 9.93, 20.82], [4.23, 7.95, 22.79], [2.81, 9.94, 22.81], [-2.81, 5.96, 22.81], [-1.4, 3.98, 22.82], [0.0, 7.95, 24.79], [2.81, 7.95, 24.79], [1.4, 9.95, 24.79], [1.4, 13.9, 24.79], [-1.41, 3.97, 26.71], [-2.8, 5.96, 26.78], [2.78, 9.93, 26.8], [4.23, 7.96, 26.79], [0.04, 11.95, 28.69], [-2.75, 3.96, 28.77], [-4.13, 6.01, 28.85], [1.43, 9.96, 28.83], [-2.72, 5.8, 30.8], [-1.29, 3.92, 30.69], [2.43, 4.59, 50.81], [3.69, 10.16, 50.77], [2.21, 8.37, 50.75], [-2.65, 8.59, 50.62], [3.74, 6.47, 50.53], [-1.87, 6.49, 50.55], [-0.96, 4.34, 50.54], [-0.3, 12.69, 50.28], [-1.82, 10.76, 50.36], [5.11, 8.55, 50.2], [0.92, 4.65, 49.02], [-3.34, 6.28, 48.85], [2.66, 10.52, 48.77], [-0.43, 6.75, 48.82], [1.26, 8.47, 48.63], [-4.32, 8.5, 48.72], [-0.38, 10.2, 48.52], [2.63, 6.38, 48.5], [-3.35, 10.68, 48.54], [0.96, 12.25, 48.41], [-0.35, 0.58, 46.93], [-1.8, 6.27, 46.83], [-0.22, 4.34, 46.86], [-0.67, 12.6, 46.69], [-1.83, 10.47, 46.62], [3.82, 10.45, 46.62], [-2.96, 8.33, 46.57], [2.23, 8.63, 46.4], [3.8, 6.7, 46.4], [2.39, 12.42, 46.32], [-4.62, 8.69, 44.86], [-0.25, 10.26, 44.78], [-0.67, 6.59, 44.76], [-3.25, 10.76, 44.7], [0.68, 4.49, 44.62], [0.7, 12.45, 44.62], [2.37, 6.19, 44.55], [-0.68, 2.42, 44.48], [-0.25, 14.64, 44.47], [1.01, 8.26, 44.39], [2.38, 12.51, 42.9], [-1.81, 10.24, 42.84], [-3.4, 8.32, 42.81], [2.67, 8.62, 42.69], [-1.81, 6.49, 42.6], [3.82, 6.48, 42.6], [-0.65, 12.31, 42.52], [-0.21, 4.65, 42.39], [-1.8, 2.73, 42.36], [-0.37, 8.42, 42.3], [1.0, 12.67, 40.82], [2.26, 6.29, 40.73], [-2.94, 10.56, 40.72], [-0.36, 14.74, 40.66], [-4.3, 8.48, 40.58], [1.31, 8.48, 40.58], [-0.37, 2.22, 40.5], [-2.93, 6.39, 40.44], [2.26, 10.67, 40.43], [1.01, 4.29, 40.34], [-0.37, 8.53, 38.86], [3.83, 6.28, 38.79], [-0.22, 12.29, 38.77], [-0.65, 4.64, 38.64], [3.82, 10.47, 38.56], [-1.81, 10.46, 38.56], [2.66, 8.34, 38.47], [-3.4, 8.63, 38.35], [-1.83, 6.7, 38.32], [2.38, 4.45, 38.26], [0.99, 8.69, 36.74], [-0.21, 2.31, 36.71], [-0.66, 14.56, 36.68], [2.37, 10.77, 36.63], [0.68, 12.44, 36.56], [0.69, 4.53, 36.55], [-3.26, 6.19, 36.46], [-0.72, 10.37, 36.4], [-0.27, 6.7, 36.39], [-4.59, 8.25, 36.3], [2.35, 4.66, 34.78], [3.84, 10.25, 34.78], [2.27, 8.31, 34.74], [-3.02, 8.55, 34.5], [3.84, 6.52, 34.51], [-1.78, 6.48, 34.45], [-0.64, 4.36, 34.45], [-0.19, 12.64, 34.31], [-1.86, 10.65, 34.27], [-0.32, 0.46, 34.12], [1.01, 4.78, 32.82], [-3.38, 6.34, 32.5], [2.55, 10.63, 32.9], [-0.1, 6.85, 32.94], [1.38, 8.51, 32.51], [-4.33, 8.53, 32.52], [-0.23, 10.14, 32.78], [2.8, 6.55, 32.33], [-3.7, 10.61, 32.63], [1.01, 12.1, 32.46]], "largest_force_eV_per_A": 0.027}, "notes_on_the_results": {"warnings": ["Cu₃NbSe₄'s bare levels, and so the dipole, are those of its partly filled plane, and may be far from a real surface's. So may the line-up, where the crystals hardly bond."]}, "run_times": ["structure search with the learned potential PET-MAD and D3 (196 atoms): 406 s on 16 vCPUs (Intel Xeon).", "r²SCAN+rVV10 potentials and edges of a bulk crystal in our DFT code, 2 runs (8 to 40 atoms): 6 to 14 s each on 16 vCPUs (AMD EPYC).", "HSE06 band edges of a bulk crystal in our DFT code (8 atoms): 23 s on 16 vCPUs (AMD EPYC).", "HSE06 band edges of a bulk crystal in our DFT code (40 atoms): 18 s on 60 vCPUs (AMD EPYC).", "r²SCAN+rVV10 relaxation of a slab in our DFT code, 5 runs (96 to 196 atoms): 105 to 2,179 s each on 16 vCPUs (AMD EPYC).", "r²SCAN+rVV10 single point of a slab in our DFT code, 5 runs (96 to 196 atoms): 54 to 403 s each on 16 vCPUs (AMD EPYC, Intel Xeon)."]}